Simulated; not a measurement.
{"material": "P6₃/mmc Ti₂GaC(0001) on F-43m ZnS(110)", "family": "metals on semiconductors and insulators", "design": {"substrate": "ZnS", "film": "Ti2GaC", "fit": 1}, "method": "One abrupt interface between two stoichiometric slabs in vacuum, at 0 K, with the film strained to the substrate. Each crystal was relaxed beforehand in r²SCAN+rVV10 in VASP. The learned potential PET-MAD ranked its faces and endings, and with D3 chose the arrangement, and but for a ferromagnet set the film's thinning and inner displacements and each slab's far face, which DFT holds as they are. r²SCAN+rVV10 in our DFT code (PAW, 480 eV, dipole correction) relaxed up to 6 Å on each side of the interface, and the same atoms of each slab alone, for up to three pairs of endings. The values are those of the pair with the highest work of separation less what its two cuts cost in the potential. Band edges are those of the unstrained bulk crystals in HSE06, plus any spin–orbit shift from r²SCAN in VASP, lined up by the atoms' potentials in each slab's middle, and followed to the interface along any field there.", "check_against_measurements": {"summary": "The barriers were compared with published measurements on 249 pairs, whatever face was measured and with a pair's two barriers related by its measured gap, and were 0.45 eV off for electrons and 0.53 for holes (root mean square), with the largest misses on wide gaps. Their differences between two substrates under one metal beat predicting none, though for electrons only narrowly without the gaps of over 5 eV, but those between two metals on one substrate didn't: they were 0.44 eV off against 0.38, though 70% of those measured at 0.2 eV or more had the right sign. The works were compared with those of 62 pairs, mostly from liquid drops on ceramics or glass and then raised by 28% (the median by which the solid metals' calculated surface energies exceed their liquids' measured surface tensions), and were 0.76 J/m² too high on average, most of all on nitrides, SiC and diamond, and their differences were worse than predicting none (1.04 against 0.54 J/m²). The dipole is unchecked. Where two metals' barriers were calculated to differ by 0.65 eV or more, the measured difference was typically a third of that, so a ranking of metals is the calculation's, and may not hold in real contacts. The 25 electron barriers that were calculated at 0.6 eV or less, with 1.5 eV or more for holes, were 0.5 eV too low on average. About a fifth of the library was added after this comparison: most of its magnets, ordered alloys and semimetals, every crystal of over 24 atoms, and those with Pr, Nd or a noble gas. Eleven electron barriers with those metals, seven of them Cr's, were then 0.77 eV off, or 0.43 without Cr on BN, which was 2.2 eV too low. Three more were stopped unfinished.", "properties": {"electron barrier": {"bar": "missed, with an error in a change of substrate of 0.63 eV, against a bar of 0.40 and 1.31 for predicting no change", "least_change_taken_as_resolved": "0.65 eV"}, "hole barrier": {"bar": "missed, with an error in a change of substrate of 0.80 eV, against a bar of 0.40 and 1.71 for predicting no change", "least_change_taken_as_resolved": "0.8 eV"}}, "failed": {"a barrier's change between two metals on one substrate": "an error of 0.44 eV, against a bar of 0.40 and 0.38 for predicting no change", "work of separation": "an error in a change of 1.04 J/m², against a bar of 0.45 and 0.54 for predicting no change"}}, "warnings": ["Nothing tests whether the two crystals would react, or whether this interface could be grown. Other faces, endings or oxygen contents can give very different values."], "caution": "Some of these results are doubtful; see the notes after them.", "substrate": {"formula": "ZnS", "space_group": "F-43m", "lattice_lengths_A": [5.37, 5.37, 5.37], "face": "(110)", "cells_in_the_ending": 1, "outer_planes_before_relaxing": "ZnS, ZnS at 1.9 Å", "hse06_gap_eV": 3.4, "spin_orbit_coupling_included": true, "bare_ionisation_energy_eV": 6.79, "bare_electron_affinity_eV": 3.39}, "film": {"formula": "Ti2GaC", "space_group": "P6_3/mmc", "lattice_lengths_A": [3.064, 3.064, 13.316], "face": "(0001)", "cells_in_the_ending": 1, "outer_planes_before_relaxing": "Ti, C at 1.1 Å, Ti at 2.3 Å", "bare_work_function_eV": 4.83}, "fit": "10 cells of Ti₂GaC(0001) on 4 of ZnS(110), with [1-100] along [001], in 81.6 Å² and 160 atoms; the film is strained by +1.2% and −0.9% in the plane and +0.1% along its normal", "values": {"electron_barrier_eV": 0.75, "hole_barrier_eV": 2.65, "work_of_separation_J_per_m2": 3.0, "shortest_distance_across_A": 2.45, "interface_dipole_eV": 0.69}, "standard_errors": {}, "definitions": {"electron_barrier_eV": "The substrate's conduction edge less the Fermi level.", "hole_barrier_eV": "The Fermi level less the substrate's valence edge.", "work_of_separation_J_per_m2": "The energy to part the interface into two relaxed slabs, with the film still strained.", "shortest_distance_across_A": "The shortest distance between an atom of the substrate and one of the film.", "interface_dipole_eV": "How far joining raises the film's levels against the substrate's, from where a common vacuum level puts them."}, "search": ["the learned potential PET-MAD, with D3's dispersion, relaxed 32 placings of 2 pairs of endings, and has a work of separation of 3.26 J/m² for this one", "ZnS ends, before relaxing and in one cell of its face, in ZnS, ZnS at 1.9 Å", "Ti₂GaC ends, before relaxing and in one cell of its face, in Ti, C at 1.1 Å, Ti at 2.3 Å"], "other_endings": [], "bonding": "shortest distance across 2.45 Å (Ti–S, the film's atom first); contacts within 1.17 times their covalent radii and 0.7 Å of both atoms' shortest: Ti–S 14.7 per nm² at 2.45–2.78 Å, Ti–Zn 12.3 per nm² at 2.56–2.76 Å", "structure": {"cell_A": [[0.0, 5.37, 0.0], [-15.19, 0.0, 0.0], [0.0, 0.0, 44.8]], "symbols": "Zn S Zn S Zn S Zn S Zn S Zn S Zn S Zn S Zn S Zn S Zn S Zn S Zn S Zn S Zn S Zn S Zn S Zn S Zn S Zn S Zn S Zn S Zn S Zn S Zn S Zn S Zn S Zn S Zn S Zn S Zn S Zn S Zn S Zn S Zn S Zn S Zn S Zn S Zn S Zn S Ga Ti C Ti Ga Ti C Ti Ga Ti C Ti Ga Ti C Ti Ga Ti C Ti Ga Ti C Ti Ga Ti C Ti Ga Ti C Ti Ga Ti C Ti Ga Ti C Ti Ga Ti C Ti Ga Ti C Ti Ga Ti C Ti Ga Ti C Ti Ga Ti C Ti Ga Ti C Ti Ga Ti C Ti Ga Ti C Ti Ga Ti C Ti Ga Ti C Ti", "substrate_atoms": 80, "positions_from_the_learned_potential_A": [[-9.5, 3.07, 7.77], [-7.6, 4.12, 7.2], [-11.39, 5.37, 9.14], [-9.49, 1.34, 9.25], [-9.49, 2.7, 11.15], [-11.39, 4.05, 11.1], [-7.6, 5.37, 13.02], [-9.49, 1.34, 13.02], [-9.49, 2.69, 14.92], [-7.6, 4.03, 14.92], [-11.39, 0.0, 16.82], [-9.49, 1.34, 16.82], [-9.49, 2.69, 18.72], [-11.39, 4.03, 18.72], [-11.39, 0.08, 20.52], [-9.5, 1.38, 20.63], [-9.5, 2.75, 22.47], [-11.37, 4.11, 22.37], [-11.13, 4.85, 24.5], [-9.5, 2.05, 24.74], [-5.7, 3.07, 7.77], [-3.8, 4.12, 7.2], [-7.59, 5.37, 9.14], [-5.7, 1.34, 9.25], [-5.7, 2.7, 11.15], [-7.59, 4.05, 11.1], [-3.8, 5.37, 13.02], [-5.7, 1.34, 13.02], [-5.7, 2.69, 14.92], [-3.8, 4.03, 14.92], [-7.6, 0.0, 16.82], [-5.7, 1.34, 16.82], [-5.7, 2.69, 18.72], [-7.6, 4.03, 18.72], [-7.6, 0.07, 20.52], [-5.68, 1.33, 20.64], [-5.79, 2.68, 22.5], [-7.62, 4.1, 22.37], [-7.87, 4.85, 24.51], [-6.17, 2.03, 24.78], [-1.9, 3.07, 7.77], [-0.0, 4.12, 7.2], [-3.8, 5.37, 9.14], [-1.9, 1.34, 9.25], [-1.9, 2.7, 11.15], [-3.8, 4.05, 11.1], [-0.0, 5.37, 13.02], [-1.9, 1.34, 13.02], [-1.9, 2.69, 14.92], [-0.0, 4.03, 14.92], [-3.8, 0.0, 16.82], [-1.9, 1.34, 16.82], [-1.9, 2.69, 18.72], [-3.8, 4.03, 18.72], [-3.77, 5.36, 20.61], [-1.89, 1.34, 20.7], [-1.89, 2.55, 22.72], [-3.8, 3.91, 22.45], [-4.38, 4.6, 24.54], [-1.91, 1.35, 24.77], [-13.29, 3.07, 7.77], [-11.39, 4.12, 7.2], [-15.19, 5.37, 9.14], [-13.29, 1.34, 9.25], [-13.29, 2.7, 11.15], [-15.19, 4.05, 11.1], [-11.39, 5.37, 13.02], [-13.29, 1.34, 13.02], [-13.29, 2.69, 14.92], [-11.39, 4.03, 14.92], [0.0, 0.0, 16.82], [-13.29, 1.34, 16.82], [-13.29, 2.69, 18.72], [0.0, 4.03, 18.72], [-0.02, 5.36, 20.62], [-13.31, 1.34, 20.64], [-13.2, 2.69, 22.5], [-15.19, 3.92, 22.47], [-14.54, 4.64, 24.54], [-12.84, 2.04, 24.77], [-0.39, 2.12, 37.6], [-1.92, 3.03, 35.47], [-0.4, 3.93, 34.32], [-0.4, 2.14, 33.18], [-1.91, 3.04, 31.02], [-0.38, 2.16, 28.9], [-0.41, 3.93, 27.75], [-1.92, 3.01, 26.63], [-3.43, 2.12, 37.6], [-4.95, 3.03, 35.47], [-3.44, 3.93, 34.32], [-3.44, 2.14, 33.18], [-4.95, 3.04, 31.02], [-3.44, 2.16, 28.9], [-3.41, 3.94, 27.76], [-4.96, 3.04, 26.63], [-1.91, 4.81, 37.6], [-3.44, 0.34, 35.47], [-1.92, 1.24, 34.32], [-1.92, 4.82, 33.18], [-3.43, 0.36, 31.02], [-1.91, 4.83, 28.9], [-1.91, 1.27, 27.83], [-3.37, 0.36, 26.65], [-6.47, 2.12, 37.6], [-7.99, 3.03, 35.47], [-6.47, 3.93, 34.32], [-6.47, 2.14, 33.18], [-7.99, 3.04, 31.02], [-6.48, 2.13, 28.85], [-6.46, 3.92, 27.7], [-7.96, 2.98, 26.48], [-4.95, 4.81, 37.6], [-6.47, 0.34, 35.47], [-4.95, 1.24, 34.32], [-4.95, 4.82, 33.18], [-6.47, 0.36, 31.02], [-4.95, 4.83, 28.87], [-4.92, 1.24, 27.74], [-6.39, 0.36, 26.57], [-9.51, 2.12, 37.6], [-11.03, 3.03, 35.47], [-9.51, 3.93, 34.32], [-9.51, 2.14, 33.18], [-11.03, 3.04, 31.02], [-9.51, 2.13, 28.8], [-9.51, 3.9, 27.64], [-11.05, 2.98, 26.48], [-7.99, 4.81, 37.6], [-9.51, 0.34, 35.47], [-7.99, 1.24, 34.32], [-7.99, 4.82, 33.18], [-9.51, 0.36, 31.02], [-7.99, 4.8, 28.81], [-7.97, 1.22, 27.66], [-9.5, 0.35, 26.52], [-12.55, 2.12, 37.6], [-14.07, 3.03, 35.47], [-12.55, 3.93, 34.32], [-12.55, 2.14, 33.18], [-14.07, 3.04, 31.02], [-12.53, 2.13, 28.85], [-12.55, 3.91, 27.7], [-14.06, 3.04, 26.63], [-11.03, 4.81, 37.6], [-12.55, 0.34, 35.47], [-11.03, 1.24, 34.32], [-11.03, 4.82, 33.18], [-12.55, 0.36, 31.02], [-11.02, 4.8, 28.81], [-11.04, 1.22, 27.66], [-12.62, 0.36, 26.56], [-14.07, 4.81, 37.6], [-0.4, 0.34, 35.47], [-14.07, 1.24, 34.32], [-14.07, 4.82, 33.18], [-0.4, 0.36, 31.02], [-14.06, 4.82, 28.87], [-14.09, 1.24, 27.73], [-0.46, 0.36, 26.65]], "relaxed_positions_A": [[-9.5, 3.07, 7.77], [-7.6, 4.12, 7.2], [-11.39, 5.37, 9.14], [-9.49, 1.34, 9.25], [-9.49, 2.7, 11.15], [-11.39, 4.05, 11.1], [-7.6, 5.37, 13.02], [-9.49, 1.34, 13.02], [-9.49, 2.69, 14.92], [-7.6, 4.03, 14.92], [-11.39, 0.0, 16.82], [-9.49, 1.34, 16.82], [-9.49, 2.69, 18.72], [-11.39, 4.03, 18.72], [-11.38, 0.07, 20.54], [-9.49, 1.39, 20.63], [-9.49, 2.76, 22.51], [-11.37, 4.11, 22.39], [-11.15, 4.93, 24.52], [-9.5, 2.04, 24.75], [-5.7, 3.07, 7.77], [-3.8, 4.12, 7.2], [-7.59, 5.37, 9.14], [-5.7, 1.34, 9.25], [-5.7, 2.7, 11.15], [-7.59, 4.05, 11.1], [-3.8, 5.37, 13.02], [-5.7, 1.34, 13.02], [-5.7, 2.69, 14.92], [-3.8, 4.03, 14.92], [-7.6, 0.0, 16.82], [-5.7, 1.34, 16.82], [-5.7, 2.69, 18.72], [-7.6, 4.03, 18.72], [-7.6, 0.07, 20.54], [-5.69, 1.34, 20.64], [-5.79, 2.67, 22.55], [-7.61, 4.11, 22.4], [-7.85, 4.93, 24.52], [-6.07, 1.97, 24.79], [-1.9, 3.07, 7.77], [-0.0, 4.12, 7.2], [-3.8, 5.37, 9.14], [-1.9, 1.34, 9.25], [-1.9, 2.7, 11.15], [-3.8, 4.05, 11.1], [0.0, 5.37, 13.02], [-1.9, 1.34, 13.02], [-1.9, 2.69, 14.92], [0.0, 4.03, 14.92], [-3.8, 0.0, 16.82], [-1.9, 1.34, 16.82], [-1.9, 2.69, 18.72], [-3.8, 4.03, 18.72], [-3.79, 5.36, 20.62], [-1.9, 1.31, 20.65], [-1.89, 2.49, 22.69], [-3.79, 3.86, 22.4], [-3.99, 4.46, 24.56], [-1.9, 1.35, 24.78], [-13.29, 3.07, 7.77], [-11.39, 4.12, 7.2], [-15.19, 5.37, 9.14], [-13.29, 1.34, 9.25], [-13.29, 2.7, 11.15], [-15.19, 4.05, 11.1], [-11.39, 5.37, 13.02], [-13.29, 1.34, 13.02], [-13.29, 2.69, 14.92], [-11.39, 4.03, 14.92], [0.0, 0.0, 16.82], [-13.29, 1.34, 16.82], [-13.29, 2.69, 18.72], [0.0, 4.03, 18.72], [-0.01, 5.36, 20.62], [-13.3, 1.34, 20.64], [-13.2, 2.68, 22.54], [-15.19, 3.88, 22.41], [-14.93, 4.52, 24.55], [-12.93, 1.98, 24.78], [-0.39, 2.17, 37.64], [-1.92, 3.07, 35.52], [-0.4, 3.97, 34.36], [-0.4, 2.18, 33.22], [-1.91, 3.09, 31.06], [-0.39, 2.2, 28.92], [-0.42, 3.99, 27.8], [-1.92, 3.08, 26.64], [-3.43, 2.17, 37.64], [-4.95, 3.07, 35.52], [-3.44, 3.97, 34.36], [-3.44, 2.18, 33.22], [-4.95, 3.09, 31.06], [-3.44, 2.2, 28.92], [-3.41, 3.99, 27.81], [-4.94, 3.1, 26.65], [-1.91, 4.86, 37.64], [-3.43, 0.39, 35.52], [-1.92, 1.29, 34.36], [-1.92, 4.87, 33.22], [-3.43, 0.4, 31.06], [-1.91, 4.87, 28.94], [-1.92, 1.32, 27.83], [-3.39, 0.4, 26.67], [-6.47, 2.17, 37.64], [-7.99, 3.07, 35.52], [-6.47, 3.97, 34.36], [-6.47, 2.18, 33.22], [-7.99, 3.09, 31.06], [-6.48, 2.17, 28.88], [-6.46, 3.95, 27.73], [-7.97, 3.03, 26.52], [-4.95, 4.86, 37.64], [-6.47, 0.39, 35.52], [-4.95, 1.29, 34.36], [-4.95, 4.87, 33.22], [-6.47, 0.4, 31.06], [-4.95, 4.87, 28.91], [-4.93, 1.29, 27.77], [-6.4, 0.38, 26.62], [-9.51, 2.17, 37.64], [-11.03, 3.07, 35.52], [-9.51, 3.97, 34.36], [-9.51, 2.18, 33.22], [-11.03, 3.09, 31.06], [-9.51, 2.16, 28.83], [-9.51, 3.93, 27.67], [-11.04, 3.03, 26.52], [-7.99, 4.86, 37.64], [-9.51, 0.39, 35.52], [-7.99, 1.29, 34.36], [-7.99, 4.87, 33.22], [-9.51, 0.4, 31.06], [-8.0, 4.83, 28.84], [-7.97, 1.26, 27.69], [-9.51, 0.36, 26.56], [-12.55, 2.17, 37.64], [-14.07, 3.07, 35.52], [-12.55, 3.97, 34.36], [-12.55, 2.18, 33.22], [-14.07, 3.09, 31.06], [-12.54, 2.17, 28.88], [-12.55, 3.95, 27.72], [-14.08, 3.1, 26.64], [-11.03, 4.86, 37.64], [-12.55, 0.39, 35.52], [-11.03, 1.29, 34.36], [-11.03, 4.87, 33.22], [-12.55, 0.4, 31.06], [-11.02, 4.83, 28.84], [-11.05, 1.26, 27.69], [-12.61, 0.38, 26.62], [-14.06, 4.86, 37.64], [-0.4, 0.39, 35.52], [-14.07, 1.29, 34.36], [-14.07, 4.87, 33.22], [-0.39, 0.4, 31.06], [-14.06, 4.87, 28.91], [-14.08, 1.29, 27.76], [-0.44, 0.4, 26.67]], "largest_force_eV_per_A": 0.044}, "notes_on_the_results": {"known_limit": "The crystals have begun to react or mix, which the values include, where atoms have lost at least half of their shortest bonds to their own crystal and are bonded to the other: 2 Zn of ZnS (from S to Ti) and 1 S of ZnS (from Zn to Ti). Against measurements of liquid metals on crystals with a gap, this method's works of separation did worse than predicting no change. They are those of ideal, clean faces, and can be many times the measured ones, above all on diamond, SiC and nitrides. Our DFT code often warns that a k-mesh, which is shifted off Γ, lacks the crystal's symmetry. For 107 bulk crystals with that warning, the HSE06 gaps were within 0.1 eV of VASP's. Its effect on the slabs is untested."}, "run_times": ["structure search with the learned potential PET-MAD and D3 (160 atoms): 259 s on 16 vCPUs (AMD EPYC).", "r²SCAN+rVV10 potentials and edges of a bulk crystal in our DFT code (2 atoms): 4 s on 16 vCPUs (AMD EPYC).", "HSE06 band edges of a bulk crystal in our DFT code (2 atoms): 9 s on 16 vCPUs (Intel Xeon).", "r²SCAN+rVV10 relaxation of a slab in our DFT code, 3 runs (80 to 160 atoms): 39 to 546 s each on 16 vCPUs (AMD EPYC, Intel Xeon).", "r²SCAN+rVV10 single point of a slab in our DFT code, 3 runs (80 to 160 atoms): 55 to 327 s each on 16 vCPUs (AMD EPYC)."]}